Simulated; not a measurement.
{"material": "amorphous Si₄₄Y₃₁Sc₂₅ oxynitride with 21% N", "family": "silicate, aluminate and oxynitride glasses", "design": {"Al": 0, "Mg": 0, "Sr": 0, "La": 0, "Y": 31, "Sc": 25, "Ta": 0, "Ti": 0, "nitrogen": 21}, "nominal_atomic_percent": {"Si": 17.21, "Y": 12.13, "Sc": 9.78, "O": 48.1, "N": 12.79}, "method": "One small cell of this glass, which a learned potential quenched from the melt. r²SCAN in the DFT code relaxed the atoms without spin, in a cell whose volume the potential had set, and HSE06 was run on the result. A gap lies between a cell's highest filled and lowest empty levels at Γ, so tail and defect states count. The formation energy is from the elements' crystals and O₂ and N₂ molecules, with no correction. The quench is many orders of magnitude faster than any real melt's, and the glass has no hydrogen or pores, so a deposited film may be denser or lighter. This composition may crystallise, unmix or lose nitrogen when it is really melted.", "check_against_measurements": "None of these values has been checked against measurements.", "atoms_in_the_cell": {"N": 10, "O": 38, "Sc": 8, "Si": 13, "Y": 10}, "shows_crystalline_order": false, "formation_energy_ev_per_atom": -2.985, "r2scan_gap_ev": 3.693, "hse06_gap_ev": 4.761, "relaxation": {"converged": true, "steps": 8, "energy_change_ev": -0.119, "largest_force_left_ev_per_angstrom": 0.039}, "structure_from_the_learned_potential": {"cubic_cell_side_angstrom": 10.049, "positions_angstrom": {"N": [[6.945, 1.411, 4.721], [3.019, 8.099, 0.298], [1.15, 4.518, 2.41], [9.802, 0.72, 7.765], [5.139, 7.732, 4.443], [1.574, 2.84, 7.33], [0.019, 0.968, 2.786], [3.898, 5.431, 3.026], [9.521, 3.286, 9.134], [4.432, 2.019, 7.86]], "O": [[9.97, 10.04, 0.337], [6.242, 6.277, 6.828], [3.182, 3.122, 1.608], [5.134, 9.407, 6.953], [0.015, 6.471, 0.068], [2.835, 5.373, 0.405], [7.856, 9.68, 1.955], [4.913, 9.468, 1.867], [1.704, 5.524, 7.446], [6.988, 1.15, 7.528], [9.254, 3.513, 3.923], [7.724, 1.869, 0.441], [7.748, 8.498, 9.041], [2.516, 1.52, 9.58], [1.883, 2.56, 4.168], [8.168, 4.239, 1.384], [4.058, 6.428, 8.329], [0.8, 9.238, 5.567], [6.721, 4.032, 9.294], [2.875, 8.119, 3.061], [8.83, 2.774, 6.53], [6.428, 3.446, 6.23], [4.125, 0.954, 4.437], [3.659, 4.171, 6.112], [9.142, 6.473, 4.377], [9.064, 6.086, 7.149], [5.691, 0.186, 9.486], [7.468, 8.543, 5.561], [2.392, 0.289, 7.221], [7.339, 6.835, 2.114], [6.641, 5.103, 3.999], [2.915, 6.885, 5.334], [2.609, 0.355, 1.849], [5.771, 2.915, 2.333], [5.242, 6.447, 0.575], [0.802, 8.262, 7.925], [1.066, 4.674, 5.251], [0.151, 8.225, 2.044]], "Sc": [[8.276, 0.382, 9.179], [7.096, 7.152, 4.102], [5.669, 9.787, 4.883], [4.553, 7.412, 6.558], [0.919, 8.231, 10.011], [7.678, 7.596, 7.264], [6.115, 5.039, 2.042], [0.145, 5.289, 8.64]], "Si": [[3.745, 6.933, 3.886], [2.791, 4.688, 1.933], [9.495, 9.688, 1.942], [7.331, 2.059, 6.185], [9.971, 2.379, 7.708], [8.017, 3.41, 10.015], [0.822, 3.73, 3.879], [3.369, 8.95, 1.72], [2.773, 1.698, 7.996], [5.42, 0.648, 7.954], [0.879, 9.702, 7.143], [2.101, 4.252, 6.501], [3.768, 6.625, 9.925]], "Y": [[7.941, 2.012, 2.806], [1.168, 2.056, 1.117], [6.453, 8.344, 0.783], [9.463, 6.047, 2.143], [1.955, 0.413, 4.069], [5.231, 4.425, 7.809], [4.577, 1.56, 0.946], [4.787, 3.056, 4.404], [0.751, 6.989, 5.842], [8.213, 4.738, 5.491]]}}, "structure_relaxed_by_dft": {"cubic_cell_side_angstrom": 10.049, "positions_angstrom": {"N": [[6.902, 1.472, 4.74], [2.962, 8.084, 0.313], [1.17, 4.544, 2.416], [9.822, 0.724, 7.789], [5.131, 7.759, 4.444], [1.585, 2.849, 7.329], [0.011, 0.979, 2.779], [3.918, 5.456, 2.989], [9.535, 3.292, 9.142], [4.432, 2.014, 7.856]], "O": [[9.94, 10.035, 0.343], [6.236, 6.288, 6.774], [3.186, 3.126, 1.58], [5.133, 9.408, 6.959], [0.02, 6.458, 0.054], [2.852, 5.355, 0.38], [7.845, 9.689, 1.984], [4.891, 9.446, 1.841], [1.716, 5.538, 7.433], [6.993, 1.139, 7.533], [9.28, 3.518, 3.896], [7.718, 1.871, 0.448], [7.78, 8.505, 9.045], [2.504, 1.484, 9.55], [1.918, 2.569, 4.17], [8.152, 4.24, 1.369], [4.073, 6.466, 8.338], [0.762, 9.236, 5.55], [6.746, 4.025, 9.242], [2.864, 8.133, 3.067], [8.847, 2.766, 6.535], [6.458, 3.477, 6.276], [4.143, 0.913, 4.44], [3.663, 4.189, 6.109], [9.132, 6.463, 4.38], [9.075, 6.046, 7.153], [5.703, 0.176, 9.488], [7.49, 8.542, 5.606], [2.385, 0.299, 7.158], [7.304, 6.826, 2.169], [6.646, 5.074, 4.014], [2.907, 6.873, 5.309], [2.602, 0.356, 1.854], [5.762, 2.923, 2.338], [5.234, 6.466, 0.59], [0.787, 8.262, 7.902], [1.041, 4.656, 5.265], [0.106, 8.213, 2.031]], "Sc": [[8.278, 0.374, 9.187], [7.089, 7.14, 4.167], [5.694, 9.791, 4.908], [4.536, 7.417, 6.544], [0.878, 8.233, 9.999], [7.692, 7.574, 7.278], [6.077, 5.062, 2.09], [0.177, 5.269, 8.637]], "Si": [[3.749, 6.943, 3.87], [2.805, 4.688, 1.92], [9.484, 9.696, 1.948], [7.331, 2.079, 6.217], [9.988, 2.385, 7.724], [8.013, 3.403, 10.012], [0.851, 3.732, 3.869], [3.34, 8.949, 1.715], [2.772, 1.685, 7.973], [5.421, 0.648, 7.964], [0.872, 9.697, 7.12], [2.107, 4.262, 6.494], [3.762, 6.638, 9.932]], "Y": [[7.948, 2.035, 2.809], [1.181, 2.048, 1.107], [6.469, 8.335, 0.793], [9.431, 6.038, 2.143], [1.948, 0.424, 4.077], [5.224, 4.437, 7.809], [4.577, 1.544, 0.952], [4.842, 3.0, 4.435], [0.737, 6.994, 5.823], [8.256, 4.723, 5.473]]}}, "run_times": ["a learned potential's quench at 7 K/ps in LAMMPS, 4 melts to a run, 4 runs (399 to 401 atoms): 4,269 to 4,955 s each on 4 vCPUs (AMD EPYC).", "a learned potential's quench of 6 small cells in LAMMPS (79 atoms): 238 s on 4 vCPUs (AMD EPYC).", "r²SCAN relaxation, 6 runs (77 to 82 atoms): 20 to 61 s each on 16 vCPUs (AMD EPYC, Intel Xeon).", "r²SCAN single point, 6 runs (77 to 82 atoms): 6 to 16 s each on 16 vCPUs (AMD EPYC, Intel Xeon).", "HSE06 single point, 6 runs (77 to 82 atoms): 16 to 40 s each on 16 vCPUs (AMD EPYC, Intel Xeon)."]}